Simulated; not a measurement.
{"formula": "Zr8Cu3Ag", "space_group": "P4/mmm", "property": "orbital make-up of the electronic states", "method": {"name": "r²SCAN, with Löwdin's projections of the states", "program": "our DFT code", "known_error": "In our tests on 61 crystals, our DFT code and VASP agreed within 0.05 eV on a centre and 1 point on a share nine times in ten, but another choice of orbitals often changes a share by 10 to 60% of itself, and typically moves a centre by 0.1 eV, or by 0.3 for an early metal's d and 0.7 for a metal's p."}, "notes": ["Our DFT code projects the states on free atoms' orbitals, made orthogonal by Löwdin's method, and our own script averages over energy, so counts and shares are approximate.", "A shell's centre is the mean energy of the middle 80% of its filled states, over all its element's atoms, and its marks are the means around their 10% and 90% points. Its count includes its share of the bonds, so a formally empty shell has one too.", "Energies are from the Fermi level, and states are counted down to −12 eV, or −17 for Zr 4d. A shell may have gaps between its marks, so its centre is a mean and needn't be a level. Weight in a distant band can pull a mark far out, and the centre too.", "Densities of states are of both spins, and are converged to about 5%, except beside narrow peaks and in dips. Those at the Fermi level are averaged over about 0.1 eV, so beside a steep edge they take in its tail.", "The rest of the states lies in shells that aren't named, such as most elements' outer s, or in no orbital, as between the atoms. Most metals' empty p shells aren't projected on, so their neighbours' counts and shares take in part of that weight."], "values": {"filled_shells": {"Zr 4d": {"electrons_per_atom": 3.1, "centre_eV": -1.67, "lower_mark_eV": -4.0, "upper_mark_eV": -0.5}, "Cu 3d": {"electrons_per_atom": 9.7, "centre_eV": -3.48, "lower_mark_eV": -3.9, "upper_mark_eV": -2.5}, "Ag 4d": {"electrons_per_atom": 9.7, "centre_eV": -5.46, "lower_mark_eV": -5.9, "upper_mark_eV": -4.6}}, "states_at_the_fermi_level_per_eV_per_atom": 0.55, "mean_states_per_eV_per_atom_in_ranges_from_the_fermi_level": {"−1.5 to 0 eV": 0.99, "−0.3 to 0 eV": 0.43, "0 to 0.3 eV": 0.77, "0 to 1.5 eV": 1.0}, "shares_at_the_fermi_level_percent": {"Zr 4d": 70, "Cu 3d": 4, "the rest": 25}, "states_at_the_fermi_level_per_eV_per_atom_of_its_element": {"Zr 4d": 0.58, "Cu 3d": 0.089, "Ag 4d": 0.029}}, "structure": {"cell": {"a": 3.226, "c": 22.835}, "sites": [["Zr", "2g", 0, 0, 0.1695], ["Zr", "2g", 0, 0, 0.3193], ["Zr", "2h", 0.5, 0.5, 0.0751], ["Zr", "2h", 0.5, 0.5, 0.413], ["Cu", "1a", 0, 0, 0], ["Cu", "2h", 0.5, 0.5, 0.2448], ["Ag", "1b", 0, 0, 0.5]], "relaxed_in": "r²SCAN", "starting_structure": "a guess, made by putting other elements into another crystal's structure, and relaxing or resizing it with learned potentials"}, "ground_state": {"method": "r²SCAN", "program": "our DFT code", "energy_above_hull_meV_per_atom": 0, "magnetic_order": "none"}, "notes_on_the_results": {"notes": ["Within 1.5 eV of the Fermi level the density of states, per eV and atom and averaged over about 0.1 eV, is highest (1.51) at −0.75 eV. It stays above half of that from −1.58 to −0.53 eV, which reaches beyond those 1.5 eV. Within 1.5 eV of the Fermi level it is lowest (0.41) at −0.25 eV."]}, "run_times": {"this_property": ["Our DFT code, r²SCAN single point with density of states (12 atoms, 363 k-points, 1,200-point k-mesh for the density of states): 29 s on 16 vCPUs (AMD EPYC)."]}}